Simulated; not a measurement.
{"reaction": "Ir(MeCp) + Si2H6 → Ir(MeCp)(SiH3)2", "what": "Oxidative addition in the gas: the metal inserts into the Si–SiH3 bond of Si2H6.", "abbreviations": {"MeCp": "methylcyclopentadienyl, C6H7"}, "about": "One reaction of two uncharged molecules in the gas. The first is a precursor for atomic layer or chemical vapour deposition, a fragment of one or the product of its earlier exchanges, and the other a co-reactant, etchant, by-product or radical that it may meet. Such reactions run where doses overlap, and are only analogues of those on a surface. The reaction was listed by rule, so the same pair may react faster in another way, and its molecules may never have been made. Each is taken as a monomer, though some, such as BH3 and many of Al's, dimerise. Formulas show which atoms are joined, and no multiple bonds.", "method": {"program": "PySCF 2.15.1, in Gaussian basis sets with density fitting. Elements beyond Kr have scalar-relativistic core potentials, and lighter ones no relativity.", "search": "The learned potential OrbMol-v2 searched each molecule's shapes, conformers and spins. It sought the path from random guesses with the bonds half made, and by drawing the free molecules together, and followed each saddle down on both sides. Isomers of one complex are taken to interconvert freely.", "structures": "The lowest few forms of each molecule and the lowest path's saddles were relaxed in ωB97X-D3(BJ), in def2-TZVP with def2-SVP on C and H. So were that path's intermediates, and the reactants' complex and the deepest one where the potential binds them by over 34 kJ/mol, in one whole spin. That functional also gave the harmonic vibrations (by finite differences), the dipoles, the Mayer bond orders and the Hirshfeld charges, whose free atoms are spherical, spin-restricted Hartree–Fock ones.", "energies": "Single points on those structures in def2-TZVPD, with no counterpoise correction. ωB97M-V is the main method, and each molecule has the spin that is lowest in it. Open shells are unrestricted, and so is a singlet saddle, pair's complex or molecule with a partly filled d shell, where ωB97X-D3(BJ) finds that lower. Those states were tested for stability only in that functional, from which the others start. The d⁰ molecules of Cr, Ru and Os were tested too, unless a doubt says otherwise, but are taken as open shells only where all four functionals prefer that by 8 kJ/mol or more, since exact exchange favours it. Other singlet molecules are restricted and untested. r²SCAN has no exact exchange, and usually puts barriers too low. Spin–orbit coupling is left out, but for the levels of free O, OH and halogen atoms, which are from separate first-order PBE0 runs in our DFT code.", "CCSD(T)": "On restricted Hartree–Fock orbitals with a frozen core, in def2-TZVPP, plus MP2's change on going to def2-QZVPP. It isn't extrapolated to a complete basis. Transition metals' outer s and p shells, and the d shells of Ga to Br and In to I, are correlated in these valence bases with no counterpoise correction, which overbinds their saddles and complexes (by up to 26 kJ/mol, or 39%, in a few tests in MP2).", "thermal_terms": "Ideal gases at 1 bar, of rigid rotors with unscaled harmonic vibrations, each in one conformer. The entropy of modes under about 100 cm⁻¹ is damped by Grimme's formula. All the methods share these terms."}, "known_errors": ["Against measurements on small molecules, ωB97M-V missed three of our five marks. Its reaction enthalpies are off by 7 kJ/mol on average (8%) in 27 cases with no transition metal, which passed, and by 20 (24%) in 14 with one, which missed. Its 16 rates of abstraction are off threefold on average, which passed. Its 12 other rates are off twentyfold, and their changes between like cases by 106%, which missed. The worst are its only two of transition metals: Ti(NMe2)4 with NH3 is ten million times too slow, for no known reason, and Fe(CO)4 with H2, which changes spin, 20,000 times too fast. Its 20 activation energies are off by 7 kJ/mol (42%), which missed. In that order CCSD(T), which lacks that Ti case, is off by 6%, 16%, elevenfold, eightfold and 21%. Four more cases have no calculated rate. Nearly all the rates are of silanes and germanes, and none is of Mo, W, Ru, Rh or Ir, nor of an exchange between centres, a silylation, an addition to an oxo or a transfer of O.", "In 47 random cases with a rate, most of them small, a separate search from other random starts gave one over ten times higher in 1 (2%), by 300,000 times, and over ten times lower in 2.", "DFT refines only the potential's lowest saddle for a stage, unless that fails. "], "molecules": {"Ir(MeCp)": {"spin": "triplet", "other_spins_over_it_kJ_mol": {"singlet": {"ωB97M-V": 32.2, "PW6B95-D3(BJ)": 19.5, "PBE0-D3(BJ)": 25.1, "r²SCAN-D4": 26.0}}, "charges_e": ["Ir +0.03"], "dipole_D": 0.5, "symmetry_number": 1}, "Si2H6": {"spin": "singlet", "reacting_bonds": ["Si–Si 2.33 Å, order 0.95"], "charges_e": ["Si +0.20"], "dipole_D": 0.0, "symmetry_number": 6}, "Ir(MeCp)(SiH3)2": {"spin": "singlet", "reacting_bonds": ["Ir–Si 2.35 Å, order 0.97", "Ir–Si 2.34 Å, order 0.97"], "charges_e": ["Ir +0.06"], "dipole_D": 5.28, "symmetry_number": 1}}, "the_parted_bond_in_the_product": "Si–Si 3.10 Å, order 0.12", "reaction_enthalpy_at_298_K_kJ_mol": {"ωB97M-V": -355.7, "PW6B95-D3(BJ)": -352.1, "PBE0-D3(BJ)": -355.1, "r²SCAN-D4": -355.3, "CCSD(T)": -365.3, "range": "13.2 kJ/mol, 4% of their mean size", "signs": "agree"}, "of_which_zero_point_kJ_mol": 9.1, "reaction_entropy_at_298_K_J_mol_K": -183.7, "ωB97M-V_reaction_free_energy_at_1_bar_kJ_mol": {"100 °C": -286.4, "200 °C": -267.1, "300 °C": -247.8, "400 °C": -228.6}, "paths": [{"whole_spin": "singlet", "tries": 264, "path": "None was found, which doesn't show that the reaction is slow."}, {"whole_spin": "triplet", "tries": 288, "path": "None was found, which doesn't show that the reaction is slow."}], "doubts": ["An open 5d shell has strong spin–orbit coupling, which is left out, and can move these energies by tens of kJ/mol."], "run_times": ["search over shapes, conformers and spins, with the learned potential OrbMol-v2, 3 runs (8 to 22 atoms): 16 to 161 s each on 4 vCPUs (AMD EPYC, Intel Xeon).", "ωB97X-D3(BJ) relaxations and vibrations, and single points in four functionals, in PySCF (14 atoms): 3,401 s on 8 vCPUs (AMD EPYC).", "ωB97X-D3(BJ) relaxations and vibrations, and single points in four functionals, in PySCF (8 atoms): 60 s on 4 vCPUs (AMD EPYC).", "ωB97X-D3(BJ) relaxations and vibrations, and single points in four functionals, in PySCF (22 atoms): 3,440 s on 16 vCPUs (AMD EPYC).", "search for a reaction's path, with the learned potential OrbMol-v2, 4 runs (22 atoms): 860 to 1,513 s each on 16 vCPUs (AMD EPYC).", "ωB97X-D3(BJ) relaxation of a complex, in PySCF (22 atoms): 1,154 s on 8 vCPUs (AMD EPYC).", "CCSD(T) in a triple-zeta basis, and MP2 in that and a quadruple-zeta one, in PySCF, 2 runs (14 to 22 atoms): 7,879 to 14,783 s each on 32 vCPUs (AMD EPYC).", "CCSD(T) in a triple-zeta basis, and MP2 in that and a quadruple-zeta one, in PySCF (8 atoms): 59 s on 4 vCPUs (AMD EPYC)."]}